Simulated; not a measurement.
{"series": "Thermal ALD on NiSi₂(111) with SiH3Cl", "what_changes": "the metal's precursor", "about": "These values are gathered from the members' own records, and the series may have further members that aren't given here. A pair of members is compared in the methods that have both. The methods disagree on it if two put it in opposite orders, each by more than any stated margin, and it's otherwise too close to tell if one is within that margin. Signs are counted likewise. A percentage is null where the mean size is within the margin. Agreement between methods doesn't show that they're right.", "quantities": [{"quantity": "the lowest temperature at which the film grows, limited or not, in K", "methods_and_checks": ["Our own mean-field simulations of thermal ALD on one face of the film, every 25 °C from 50 to 650 °C, with rate constants from plane-wave DFT: rev-vdW-DF2's structures and vibrations, and each functional's single points. The model has only the film's own surface and buries free carbon only where a quantity says so, so it can miss the decomposition that ends a real window. It assumes that by-products never return, so that an uphill cycle can run, that a dose of Si or B limits itself, and that just one layer of a compound film can react in a cycle, and mixes freely. It also assumes that H and a co-reactant's own species don't crowd the precursor's, though in DFT's layers they do. Many windows rest on that, so a note gives rev-vdW-DF2's value with shared crowding where it differs. Each cycle has its own list of steps, whose choice can change a carbon-bearing precursor's growth hundreds of times, and decide whether there is any. A full layer can jam, since a step's products need their whole size in it, which can give a false lack of growth. Growth can be very sensitive to those sizes: making one residue 7% smaller cut one cycle's a hundredfold, and giving fragments that differ only in H their own sizes, in place of one, moved some onsets by over 200 K, in several functionals alike. Growth counts as the film's where it's near its composition, the precursor doesn't go on depositing with its residues, and no one foreign solid stays favoured, with over one atom a nm² of its foreign elements on the face, through all the doses (in unlimited growth, the precursor's) of the last cycle, or of most of the last ones where they swing. One usually is after some dose, so a real film may be impure. Growth doesn't count as self-limited where a longer dose of the precursor, or of a co-reactant with Al or Zn, was found to raise the deposit steeply, to several layers. All four functionals put every checked deposition from a halide, a carbonyl or RuO4 too far uphill, by about half of its enthalpy's mean size, so a lack of growth, or etching, may be false even where they agree. This model missed our pass mark against published processes (70% of each outcome right, and temperatures within 50 K, better than guessing their median and 75% in order). So did an earlier version, whose cases guided its changes. It ran at its own doses, on flat faces, and is fitted to no case, but wasn't built blind to any. Growth counted, self-limited or not, at any temperature that the paper tried, unless one foreign solid stayed favoured. The figures are rev-vdW-DF2's. Its new cases are too few for a pass. Of 6 processes that grew the metal, it grew it in 3, but all of those are just old cases with one more dose. In 6 that grew an oxide or a nitride, it grew no metal, but nothing else either. For 7 precursors, its temperatures of decomposition were a mean 219 K from the published ones (42% of the absolute temperature; +162 K with its sign), or 120 K (23%; +40 K) if their carbon can become graphite, against 85 K for guessing their median. Many of the published ones are only upper bounds, and one is disputed. On the old cases, which are no test of the changes, it grew the metal in 19 of the 24 that did (RPBE in 4, and rev-vdW-DF2 in 2 if every adsorbate crowds every other), and wrongly in 3 of the 11 that didn't. It was off by 78 K (16%; +58 K) in 18 lowest reported temperatures of growth, against 47 K for guessing, and by 267 K (50%; +255 K) in 8 of decomposition, or 126 K (24%; +37 K) with graphite, against 86 K. Temperatures outside 50 to 650 °C count as those ends, and without graphite 9 of the 15 precursors didn't decompose below 650 °C. Most of the processes that grew the metal burn the ligands of Ru, Rh or Ir, and none confirms the model's growth from a chloride, or of a silicide or an aluminide. The model also missed our pass mark on published processes for Co, Cu, Ni, Pt, W and four nitrides, with no silicide or aluminide among them. They were listed beforehand, but the model was then changed after runs on closely related cycles, and a few weren't calculated. In rev-vdW-DF2 it grew the metal in 13 of 15 that did (7 if every adsorbate crowds every other, and 4 in RPBE), though two of those were only a Cu precursor's own decomposition. The count stayed at 13 until more of nitrogen's steps were added, which made it 14, but that came after these results had been seen, so the gain is no test. It grew the metal in just 2 of 12 more that had been set aside as poorer tests. It grew a conducting nitride in 2 of 10 that did, and only from 450 °C. Of 28 that gave an oxide, another nitride or nothing, it wrongly grew the conductor in 11 (4 with that crowding), and nothing in 14. With O₂ or O₃ as the only co-reactant, all 12 processes of Co, Cu, Ni and W really gave oxides, but it gave the metal in 7. It was off by a mean 122 K (23% of the absolute temperature; +89 K with its sign) in 11 lowest reported temperatures of growth, most of all on the nitrides, against 79 K for guessing their median. In 11 temperatures of decomposition, many only bounds and none on Cu or Ni, it was off by 264 K (51%; +264 K), or 135 K (26%; +84 K) with graphite, against 66 K. Those figures count as 650 °C the 2 that didn't grow below that, and the 7 that didn't decompose (1 with graphite)."], "members": [{"member": "Ni(CH2CHCH2)2", "note": "None up to 923 K in rev-vdW-DF2, r²SCAN+rVV10, optB88-vdW and RPBE. Any metal from the precursor by itself grows at this compound face's rates, though it would soon cover the face, so such growth may be false. The precursor's carbon has no sink in the model's main runs, so any that stays shuts the face, and limits the growth by assumption. A lack of deposition by the precursor alone, or a window's upper end, is therefore no sign that it's stable. In the other limit, if its carbon can also become graphite with no barrier, which may be too easy, the precursor alone first goes on depositing at 250 °C in rev-vdW-DF2. At 225 °C in RPBE, where no growth is given, Ni starts to deposit within 200 more cycles, though perhaps not as the pure film. A functional was run so long at one temperature at most, so growth may start late at others too. Near or below the simulated amounts of Ni*, CH2CHCH2* and Cl*, DFT's layers rebuild the face or react, so their saturation is unsure, and a real face may go on reacting."}, {"member": "Ni(CH2CHCH2)Cp", "note": "None up to 923 K in RPBE. With shared crowding, 898 K. The model keeps such atoms on top, for another dose to remove, so a real film may be less pure, or that solid. Any metal from the precursor by itself grows at this compound face's rates, though it would soon cover the face, so such growth may be false. The precursor's carbon has no sink in the model's main runs, so any that stays shuts the face, and limits the growth by assumption. A lack of deposition by the precursor alone, or a window's upper end, is therefore no sign that it's stable. In the other limit, if its carbon can also become graphite with no barrier, which may be too easy, the precursor alone first goes on depositing at 550 °C in rev-vdW-DF2. In rev-vdW-DF2 at 325 °C a dose converts or removes nearly all of the main solid in the one layer within reach, so with a deeper reach it might go on. Near or below the simulated amounts of Cl*, DFT's layers rebuild the face or react, so their saturation is unsure, and a real face may go on reacting."}, {"member": "Ni(CO)4", "note": "None up to 923 K in RPBE. With shared crowding, none. Any metal from the precursor by itself grows at this compound face's rates, though it would soon cover the face, so such growth may be false. The precursor's carbon has no sink in the model's main runs, so any that stays shuts the face, and limits the growth by assumption. A lack of deposition by the precursor alone, or a window's upper end, is therefore no sign that it's stable. In the other limit, if its carbon can also become graphite with no barrier, which may be too easy, the precursor alone first goes on depositing at 275 °C in rev-vdW-DF2. Near or below the simulated amounts of Ni* and Cl*, DFT's layers rebuild the face or react, so their saturation is unsure, and a real face may go on reacting.", "rev-vdW-DF2": 523.0}, {"member": "Ni(EtCp)2", "note": "None up to 923 K in rev-vdW-DF2, r²SCAN+rVV10, optB88-vdW and RPBE. With shared crowding, 723 K. The cycles already deposit from 848 K in rev-vdW-DF2 (solid C) and 773 K in r²SCAN+rVV10 (solid SiC), and only the favouring of that solid keeps this from counting. How much of it would form wasn't calculated. Any metal from the precursor by itself grows at this compound face's rates, though it would soon cover the face, so such growth may be false. The precursor's carbon has no sink in the model's main runs, so any that stays shuts the face, and limits the growth by assumption. A lack of deposition by the precursor alone, or a window's upper end, is therefore no sign that it's stable. Growth counts as self-limited at 500 to 525 °C in r²SCAN+rVV10, though it's unlimited at a lower temperature. Only thresholds tell the two apart, so it may still rise in step with the dose. A functional was run so long at one temperature at most, so growth may start late at others too. Near or below the simulated amounts of Ni* and Cl*, DFT's layers rebuild the face or react, so their saturation is unsure, and a real face may go on reacting."}, {"member": "Ni(Me-amd)2", "note": "None up to 923 K in rev-vdW-DF2, r²SCAN+rVV10, optB88-vdW and RPBE. With shared crowding, 673 K. How much of it would form wasn't calculated. Any metal from the precursor by itself grows at this compound face's rates, though it would soon cover the face, so such growth may be false. As the precursor lands, a ligand already lets go of much of its hold on the metal, so its binding includes that, and its first barriers aren't those of the whole molecule. Whether a search finds such a form is partly chance, and can make similar precursors' binding differ by over 2 eV. The precursor's carbon has no sink in the model's main runs, so any that stays shuts the face, and limits the growth by assumption. A lack of deposition by the precursor alone, or a window's upper end, is therefore no sign that it's stable. In the other limit, if its carbon can also become graphite with no barrier, which may be too easy, the precursor alone first goes on depositing at 325 °C in rev-vdW-DF2. In rev-vdW-DF2 at 225 and 325 to 400 °C a dose converts or removes nearly all of the main solid in the one layer within reach, so with a deeper reach it might go on. Near or below the simulated amounts of Ni* and Cl*, DFT's layers rebuild the face or react, so their saturation is unsure, and a real face may go on reacting."}, {"member": "Ni(PF3)4", "note": "None up to 923 K in rev-vdW-DF2, r²SCAN+rVV10, optB88-vdW and RPBE."}, {"member": "Ni(acac)2", "note": "None up to 923 K in rev-vdW-DF2, r²SCAN+rVV10, optB88-vdW and RPBE. The precursor's carbon has no sink in the model's main runs, so any that stays shuts the face, and limits the growth by assumption. A lack of deposition by the precursor alone, or a window's upper end, is therefore no sign that it's stable. In the other limit, if its carbon can also become graphite with no barrier, which may be too easy, the precursor alone still stops up to 650 °C in rev-vdW-DF2. Other residues, or fragments that don't reach bare C, can still shut the face, so that is no sign of stability either. Near or below the simulated amounts of Cl* and O*, DFT's layers rebuild the face or react, so their saturation is unsure, and a real face may go on reacting."}, {"member": "Ni(dmap)2", "note": "None up to 923 K in rev-vdW-DF2, r²SCAN+rVV10, optB88-vdW and RPBE. The cycles already deposit from 873 K in rev-vdW-DF2 (solid SiO2), 923 K in r²SCAN+rVV10 (solid SiO2) and 848 K in optB88-vdW (solid SiO2), and only the favouring of that solid keeps this from counting. How much of it would form wasn't calculated. Any metal from the precursor by itself grows at this compound face's rates, though it would soon cover the face, so such growth may be false. The precursor's carbon has no sink in the model's main runs, so any that stays shuts the face, and limits the growth by assumption. A lack of deposition by the precursor alone, or a window's upper end, is therefore no sign that it's stable. In the other limit, if its carbon can also become graphite with no barrier, which may be too easy, the precursor alone still stops up to 650 °C in rev-vdW-DF2. Other residues, or fragments that don't reach bare C, can still shut the face, so that is no sign of stability either. Near or below the simulated amounts of O*, DFT's layers rebuild the face or react, so their saturation is unsure, and a real face may go on reacting."}, {"member": "Ni(iPr-amd)2", "note": "None up to 923 K in rev-vdW-DF2, r²SCAN+rVV10, optB88-vdW and RPBE. How much of it would form wasn't calculated. Any metal from the precursor by itself grows at this compound face's rates, though it would soon cover the face, so such growth may be false. As the precursor lands, a ligand already lets go of much of its hold on the metal, so its binding includes that, and its first barriers aren't those of the whole molecule. Whether a search finds such a form is partly chance, and can make similar precursors' binding differ by over 2 eV. The precursor's carbon has no sink in the model's main runs, so any that stays shuts the face, and limits the growth by assumption. A lack of deposition by the precursor alone, or a window's upper end, is therefore no sign that it's stable."}, {"member": "Ni(iPr-dad)2", "note": "None up to 923 K in r²SCAN+rVV10, optB88-vdW and RPBE. With shared crowding, none. The cycles already deposit from 523 K in rev-vdW-DF2 (solid SiC), 673 K in r²SCAN+rVV10 (solid C) and 523 K in optB88-vdW (solid Si3N4), and only the favouring of that solid keeps this from counting. How much of it would form wasn't calculated. Any metal from the precursor by itself grows at this compound face's rates, though it would soon cover the face, so such growth may be false. The precursor's carbon has no sink in the model's main runs, so any that stays shuts the face, and limits the growth by assumption. A lack of deposition by the precursor alone, or a window's upper end, is therefore no sign that it's stable. In the other limit, if its carbon can also become graphite with no barrier, which may be too easy, the precursor alone first goes on depositing at 400 °C in rev-vdW-DF2.", "rev-vdW-DF2": 898.0}, {"member": "Ni(tmeda)Cl2", "note": "None up to 923 K in RPBE. With shared crowding, 673 K. Any metal from the precursor by itself grows at this compound face's rates, though it would soon cover the face, so such growth may be false. The precursor's carbon has no sink in the model's main runs, so any that stays shuts the face, and limits the growth by assumption. A lack of deposition by the precursor alone, or a window's upper end, is therefore no sign that it's stable. In the other limit, if its carbon can also become graphite with no barrier, which may be too easy, the precursor alone first goes on depositing at 575 °C in rev-vdW-DF2. Each functional takes free Ni(tmeda)Cl2 at its own lowest spin, with 0 unpaired electrons in rev-vdW-DF2, but 2 in r²SCAN+rVV10 and 2 in RPBE. On the face they all began from rev-vdW-DF2's spin, so one that favours another may bind it too weakly, by up to several tenths of an eV. In rev-vdW-DF2 at 200 to 400 °C a dose converts or removes nearly all of the main solid in the one layer within reach, so with a deeper reach it might go on. Near or below the simulated amounts of Ni* and Cl*, DFT's layers rebuild the face or react, so their saturation is unsure, and a real face may go on reacting.", "rev-vdW-DF2": 523.0, "optB88-vdW": 523.0}, {"member": "NiCl2", "note": "None up to 923 K in RPBE. With shared crowding, none. At 300 °C rev-vdW-DF2 favours solid NiCl2 after NiCl2, by 0.07 eV an atom. The model keeps such atoms on top, for another dose to remove, so a real film may be less pure, or that solid. For this halide the functionals may err downhill. rev-vdW-DF2's enthalpy of NiCl2(g) → Ni(s) + Cl2(g) at 25 °C is 0.29 eV, 63% under CCSD(T)'s 0.78 (which uses the metal's measured sublimation), and optB88-vdW's is near it. So their growth, above all by the precursor alone, may be false or begin too cold. Any metal from the precursor by itself grows at this compound face's rates, though it would soon cover the face, so such growth may be false. In rev-vdW-DF2 NiCl2's dose is over 10,000 times its vapour pressure at 50 to 275 °C, so it would probably just condense there. The model doesn't let it, so any growth there may be false. In rev-vdW-DF2 at 200 to 400 °C a dose converts or removes nearly all of the main solid in the one layer within reach, so with a deeper reach it might go on. Near or below the simulated amounts of Ni* and Cl*, DFT's layers rebuild the face or react, so their saturation is unsure, and a real face may go on reacting.", "rev-vdW-DF2": 523.0}, {"member": "NiCp(NO)", "note": "None up to 923 K in rev-vdW-DF2, r²SCAN+rVV10, optB88-vdW and RPBE. The cycles already deposit from 898 K in r²SCAN+rVV10 (solid SiO2), and only the favouring of that solid keeps this from counting. How much of it would form wasn't calculated. Any metal from the precursor by itself grows at this compound face's rates, though it would soon cover the face, so such growth may be false. The precursor's carbon has no sink in the model's main runs, so any that stays shuts the face, and limits the growth by assumption. A lack of deposition by the precursor alone, or a window's upper end, is therefore no sign that it's stable. In the other limit, if its carbon can also become graphite with no barrier, which may be too easy, the precursor alone still stops up to 650 °C in rev-vdW-DF2. Other residues, or fragments that don't reach bare C, can still shut the face, so that is no sign of stability either. Near or below the simulated amounts of N* and O*, DFT's layers rebuild the face or react, so their saturation is unsure, and a real face may go on reacting."}, {"member": "NiCp2", "note": "None up to 923 K in RPBE. With shared crowding, 498 K. At 350 °C rev-vdW-DF2 favours solid SiC after NiCp2, by 0.54 eV an atom. The model keeps such atoms on top, for another dose to remove, so a real film may be less pure, or that solid. Any metal from the precursor by itself grows at this compound face's rates, though it would soon cover the face, so such growth may be false. The precursor's carbon has no sink in the model's main runs, so any that stays shuts the face, and limits the growth by assumption. A lack of deposition by the precursor alone, or a window's upper end, is therefore no sign that it's stable. In the other limit, if its carbon can also become graphite with no barrier, which may be too easy, the precursor alone first goes on depositing at 625 °C in rev-vdW-DF2. In rev-vdW-DF2 at 300 °C a dose converts or removes nearly all of the main solid in the one layer within reach, so with a deeper reach it might go on. Near or below the simulated amounts of Cl*, DFT's layers rebuild the face or react, so their saturation is unsure, and a real face may go on reacting."}]}, {"quantity": "the lowest temperature at which the precursor by itself goes on depositing its metal, or a carbide, nitride, oxide or phosphide of it, in K", "methods_and_checks": ["Our own mean-field simulations of thermal ALD on one face of the film, every 25 °C from 50 to 650 °C, with rate constants from plane-wave DFT: rev-vdW-DF2's structures and vibrations, and each functional's single points. The model has only the film's own surface and buries free carbon only where a quantity says so, so it can miss the decomposition that ends a real window. It assumes that by-products never return, so that an uphill cycle can run, that a dose of Si or B limits itself, and that just one layer of a compound film can react in a cycle, and mixes freely. It also assumes that H and a co-reactant's own species don't crowd the precursor's, though in DFT's layers they do. Many windows rest on that, so a note gives rev-vdW-DF2's value with shared crowding where it differs. Each cycle has its own list of steps, whose choice can change a carbon-bearing precursor's growth hundreds of times, and decide whether there is any. A full layer can jam, since a step's products need their whole size in it, which can give a false lack of growth. Growth can be very sensitive to those sizes: making one residue 7% smaller cut one cycle's a hundredfold, and giving fragments that differ only in H their own sizes, in place of one, moved some onsets by over 200 K, in several functionals alike. Growth counts as the film's where it's near its composition, the precursor doesn't go on depositing with its residues, and no one foreign solid stays favoured, with over one atom a nm² of its foreign elements on the face, through all the doses (in unlimited growth, the precursor's) of the last cycle, or of most of the last ones where they swing. One usually is after some dose, so a real film may be impure. Growth doesn't count as self-limited where a longer dose of the precursor, or of a co-reactant with Al or Zn, was found to raise the deposit steeply, to several layers. All four functionals put every checked deposition from a halide, a carbonyl or RuO4 too far uphill, by about half of its enthalpy's mean size, so a lack of growth, or etching, may be false even where they agree. This model missed our pass mark against published processes (70% of each outcome right, and temperatures within 50 K, better than guessing their median and 75% in order). So did an earlier version, whose cases guided its changes. It ran at its own doses, on flat faces, and is fitted to no case, but wasn't built blind to any. Growth counted, self-limited or not, at any temperature that the paper tried, unless one foreign solid stayed favoured. The figures are rev-vdW-DF2's. Its new cases are too few for a pass. Of 6 processes that grew the metal, it grew it in 3, but all of those are just old cases with one more dose. In 6 that grew an oxide or a nitride, it grew no metal, but nothing else either. For 7 precursors, its temperatures of decomposition were a mean 219 K from the published ones (42% of the absolute temperature; +162 K with its sign), or 120 K (23%; +40 K) if their carbon can become graphite, against 85 K for guessing their median. Many of the published ones are only upper bounds, and one is disputed. On the old cases, which are no test of the changes, it grew the metal in 19 of the 24 that did (RPBE in 4, and rev-vdW-DF2 in 2 if every adsorbate crowds every other), and wrongly in 3 of the 11 that didn't. It was off by 78 K (16%; +58 K) in 18 lowest reported temperatures of growth, against 47 K for guessing, and by 267 K (50%; +255 K) in 8 of decomposition, or 126 K (24%; +37 K) with graphite, against 86 K. Temperatures outside 50 to 650 °C count as those ends, and without graphite 9 of the 15 precursors didn't decompose below 650 °C. Most of the processes that grew the metal burn the ligands of Ru, Rh or Ir, and none confirms the model's growth from a chloride, or of a silicide or an aluminide. The model also missed our pass mark on published processes for Co, Cu, Ni, Pt, W and four nitrides, with no silicide or aluminide among them. They were listed beforehand, but the model was then changed after runs on closely related cycles, and a few weren't calculated. In rev-vdW-DF2 it grew the metal in 13 of 15 that did (7 if every adsorbate crowds every other, and 4 in RPBE), though two of those were only a Cu precursor's own decomposition. The count stayed at 13 until more of nitrogen's steps were added, which made it 14, but that came after these results had been seen, so the gain is no test. It grew the metal in just 2 of 12 more that had been set aside as poorer tests. It grew a conducting nitride in 2 of 10 that did, and only from 450 °C. Of 28 that gave an oxide, another nitride or nothing, it wrongly grew the conductor in 11 (4 with that crowding), and nothing in 14. With O₂ or O₃ as the only co-reactant, all 12 processes of Co, Cu, Ni and W really gave oxides, but it gave the metal in 7. It was off by a mean 122 K (23% of the absolute temperature; +89 K with its sign) in 11 lowest reported temperatures of growth, most of all on the nitrides, against 79 K for guessing their median. In 11 temperatures of decomposition, many only bounds and none on Cu or Ni, it was off by 264 K (51%; +264 K), or 135 K (26%; +84 K) with graphite, against 66 K. Those figures count as 650 °C the 2 that didn't grow below that, and the 7 that didn't decompose (1 with graphite)."], "members": [{"member": "Ni(CH2CHCH2)2", "note": "Any metal from the precursor by itself grows at this compound face's rates, though it would soon cover the face, so such growth may be false. The precursor's carbon has no sink in the model's main runs, so any that stays shuts the face, and limits the growth by assumption. A lack of deposition by the precursor alone, or a window's upper end, is therefore no sign that it's stable. In the other limit, if its carbon can also become graphite with no barrier, which may be too easy, the precursor alone first goes on depositing at 250 °C in rev-vdW-DF2. Near or below the simulated amounts of Ni* and CH2CHCH2*, DFT's layers rebuild the face or react, so their saturation is unsure, and a real face may go on reacting.", "rev-vdW-DF2": 523.0, "r²SCAN+rVV10": 523.0, "optB88-vdW": 523.0, "RPBE": 498.0}, {"member": "Ni(CH2CHCH2)Cp", "note": "No temperature can be given in RPBE. With shared crowding, 823 K. Any metal from the precursor by itself grows at this compound face's rates, though it would soon cover the face, so such growth may be false. The precursor's carbon has no sink in the model's main runs, so any that stays shuts the face, and limits the growth by assumption. A lack of deposition by the precursor alone, or a window's upper end, is therefore no sign that it's stable. In the other limit, if its carbon can also become graphite with no barrier, which may be too easy, the precursor alone first goes on depositing at 550 °C in rev-vdW-DF2.", "rev-vdW-DF2": 873.0, "r²SCAN+rVV10": 898.0, "optB88-vdW": 873.0}, {"member": "Ni(CO)4", "note": "No temperature can be given in RPBE. With shared crowding, none. Any metal from the precursor by itself grows at this compound face's rates, though it would soon cover the face, so such growth may be false. The precursor's carbon has no sink in the model's main runs, so any that stays shuts the face, and limits the growth by assumption. A lack of deposition by the precursor alone, or a window's upper end, is therefore no sign that it's stable. In the other limit, if its carbon can also become graphite with no barrier, which may be too easy, the precursor alone first goes on depositing at 275 °C in rev-vdW-DF2. Near or below the simulated amounts of Ni*, DFT's layers rebuild the face or react, so their saturation is unsure, and a real face may go on reacting.", "optB88-vdW": 498.0}, {"member": "Ni(EtCp)2", "note": "No temperature can be given in RPBE. With shared crowding, none. Any metal from the precursor by itself grows at this compound face's rates, though it would soon cover the face, so such growth may be false. The precursor's carbon has no sink in the model's main runs, so any that stays shuts the face, and limits the growth by assumption. A lack of deposition by the precursor alone, or a window's upper end, is therefore no sign that it's stable. Near or below the simulated amounts of Ni*, DFT's layers rebuild the face or react, so their saturation is unsure, and a real face may go on reacting.", "rev-vdW-DF2": 423.0, "optB88-vdW": 398.0}, {"member": "Ni(Me-amd)2", "note": "With shared crowding, 748 K. Any metal from the precursor by itself grows at this compound face's rates, though it would soon cover the face, so such growth may be false. As the precursor lands, a ligand already lets go of much of its hold on the metal, so its binding includes that, and its first barriers aren't those of the whole molecule. Whether a search finds such a form is partly chance, and can make similar precursors' binding differ by over 2 eV. The precursor's carbon has no sink in the model's main runs, so any that stays shuts the face, and limits the growth by assumption. A lack of deposition by the precursor alone, or a window's upper end, is therefore no sign that it's stable. In the other limit, if its carbon can also become graphite with no barrier, which may be too easy, the precursor alone first goes on depositing at 325 °C in rev-vdW-DF2. Near or below the simulated amounts of Ni*, DFT's layers rebuild the face or react, so their saturation is unsure, and a real face may go on reacting.", "RPBE": 673.0}, {"member": "Ni(PF3)4", "note": "None up to 923 K in rev-vdW-DF2, r²SCAN+rVV10, optB88-vdW and RPBE."}, {"member": "Ni(acac)2", "note": "No temperature can be given in rev-vdW-DF2, r²SCAN+rVV10, optB88-vdW and RPBE. The precursor's carbon has no sink in the model's main runs, so any that stays shuts the face, and limits the growth by assumption. A lack of deposition by the precursor alone, or a window's upper end, is therefore no sign that it's stable. In the other limit, if its carbon can also become graphite with no barrier, which may be too easy, the precursor alone still stops up to 650 °C in rev-vdW-DF2. Other residues, or fragments that don't reach bare C, can still shut the face, so that is no sign of stability either. Near or below the simulated amounts of O*, DFT's layers rebuild the face or react, so their saturation is unsure, and a real face may go on reacting."}, {"member": "Ni(dmap)2", "note": "No temperature can be given in RPBE. With shared crowding, none. Any metal from the precursor by itself grows at this compound face's rates, though it would soon cover the face, so such growth may be false. The precursor's carbon has no sink in the model's main runs, so any that stays shuts the face, and limits the growth by assumption. A lack of deposition by the precursor alone, or a window's upper end, is therefore no sign that it's stable. In the other limit, if its carbon can also become graphite with no barrier, which may be too easy, the precursor alone still stops up to 650 °C in rev-vdW-DF2. Other residues, or fragments that don't reach bare C, can still shut the face, so that is no sign of stability either. Near or below the simulated amounts of O*, DFT's layers rebuild the face or react, so their saturation is unsure, and a real face may go on reacting.", "rev-vdW-DF2": 823.0, "r²SCAN+rVV10": 898.0, "optB88-vdW": 848.0}, {"member": "Ni(iPr-amd)2", "note": "No temperature can be given in RPBE. With shared crowding, 773 K. Any metal from the precursor by itself grows at this compound face's rates, though it would soon cover the face, so such growth may be false. As the precursor lands, a ligand already lets go of much of its hold on the metal, so its binding includes that, and its first barriers aren't those of the whole molecule. Whether a search finds such a form is partly chance, and can make similar precursors' binding differ by over 2 eV. The precursor's carbon has no sink in the model's main runs, so any that stays shuts the face, and limits the growth by assumption. A lack of deposition by the precursor alone, or a window's upper end, is therefore no sign that it's stable.", "r²SCAN+rVV10": 673.0}, {"member": "Ni(iPr-dad)2", "note": "No temperature can be given in RPBE. With shared crowding, 723 K. Any metal from the precursor by itself grows at this compound face's rates, though it would soon cover the face, so such growth may be false. The precursor's carbon has no sink in the model's main runs, so any that stays shuts the face, and limits the growth by assumption. A lack of deposition by the precursor alone, or a window's upper end, is therefore no sign that it's stable. In the other limit, if its carbon can also become graphite with no barrier, which may be too easy, the precursor alone first goes on depositing at 400 °C in rev-vdW-DF2.", "rev-vdW-DF2": 673.0, "optB88-vdW": 673.0}, {"member": "Ni(tmeda)Cl2", "note": "With shared crowding, 898 K. Any metal from the precursor by itself grows at this compound face's rates, though it would soon cover the face, so such growth may be false. The precursor's carbon has no sink in the model's main runs, so any that stays shuts the face, and limits the growth by assumption. A lack of deposition by the precursor alone, or a window's upper end, is therefore no sign that it's stable. In the other limit, if its carbon can also become graphite with no barrier, which may be too easy, the precursor alone first goes on depositing at 575 °C in rev-vdW-DF2. Each functional takes free Ni(tmeda)Cl2 at its own lowest spin, with 0 unpaired electrons in rev-vdW-DF2, but 2 in r²SCAN+rVV10 and 2 in RPBE. On the face they all began from rev-vdW-DF2's spin, so one that favours another may bind it too weakly, by up to several tenths of an eV. Near or below the simulated amounts of Ni* and Cl*, DFT's layers rebuild the face or react, so their saturation is unsure, and a real face may go on reacting.", "rev-vdW-DF2": 848.0, "r²SCAN+rVV10": 848.0, "optB88-vdW": 848.0, "RPBE": 723.0}, {"member": "NiCl2", "note": "For this halide the functionals may err downhill. rev-vdW-DF2's enthalpy of NiCl2(g) → Ni(s) + Cl2(g) at 25 °C is 0.29 eV, 63% under CCSD(T)'s 0.78 (which uses the metal's measured sublimation), and optB88-vdW's is near it. So their growth, above all by the precursor alone, may be false or begin too cold. Any metal from the precursor by itself grows at this compound face's rates, though it would soon cover the face, so such growth may be false. In rev-vdW-DF2 NiCl2's dose is over 10,000 times its vapour pressure at 50 to 275 °C, so it would probably just condense there. The model doesn't let it, so any growth there may be false. Near or below the simulated amounts of Ni* and Cl*, DFT's layers rebuild the face or react, so their saturation is unsure, and a real face may go on reacting.", "r²SCAN+rVV10": 923.0, "RPBE": 898.0}, {"member": "NiCp(NO)", "note": "No temperature can be given in r²SCAN+rVV10, optB88-vdW and RPBE. Any metal from the precursor by itself grows at this compound face's rates, though it would soon cover the face, so such growth may be false. The precursor's carbon has no sink in the model's main runs, so any that stays shuts the face, and limits the growth by assumption. A lack of deposition by the precursor alone, or a window's upper end, is therefore no sign that it's stable. In the other limit, if its carbon can also become graphite with no barrier, which may be too easy, the precursor alone still stops up to 650 °C in rev-vdW-DF2. Other residues, or fragments that don't reach bare C, can still shut the face, so that is no sign of stability either. Near or below the simulated amounts of N* and O*, DFT's layers rebuild the face or react, so their saturation is unsure, and a real face may go on reacting.", "rev-vdW-DF2": 923.0}, {"member": "NiCp2", "note": "No temperature can be given in r²SCAN+rVV10 and RPBE. Any metal from the precursor by itself grows at this compound face's rates, though it would soon cover the face, so such growth may be false. The precursor's carbon has no sink in the model's main runs, so any that stays shuts the face, and limits the growth by assumption. A lack of deposition by the precursor alone, or a window's upper end, is therefore no sign that it's stable. In the other limit, if its carbon can also become graphite with no barrier, which may be too easy, the precursor alone first goes on depositing at 625 °C in rev-vdW-DF2.", "rev-vdW-DF2": 923.0, "optB88-vdW": 898.0}]}, {"quantity": "the lowest temperature at which one dose of the precursor by itself leaves a C atom a nm² in broken ligands, in K", "methods_and_checks": ["Our own mean-field simulations of thermal ALD on one face of the film, every 25 °C from 50 to 650 °C, with rate constants from plane-wave DFT: rev-vdW-DF2's structures and vibrations, and each functional's single points. The model has only the film's own surface and buries free carbon only where a quantity says so, so it can miss the decomposition that ends a real window. It assumes that by-products never return, so that an uphill cycle can run, that a dose of Si or B limits itself, and that just one layer of a compound film can react in a cycle, and mixes freely. It also assumes that H and a co-reactant's own species don't crowd the precursor's, though in DFT's layers they do. Many windows rest on that, so a note gives rev-vdW-DF2's value with shared crowding where it differs. Each cycle has its own list of steps, whose choice can change a carbon-bearing precursor's growth hundreds of times, and decide whether there is any. A full layer can jam, since a step's products need their whole size in it, which can give a false lack of growth. Growth can be very sensitive to those sizes: making one residue 7% smaller cut one cycle's a hundredfold, and giving fragments that differ only in H their own sizes, in place of one, moved some onsets by over 200 K, in several functionals alike. Growth counts as the film's where it's near its composition, the precursor doesn't go on depositing with its residues, and no one foreign solid stays favoured, with over one atom a nm² of its foreign elements on the face, through all the doses (in unlimited growth, the precursor's) of the last cycle, or of most of the last ones where they swing. One usually is after some dose, so a real film may be impure. Growth doesn't count as self-limited where a longer dose of the precursor, or of a co-reactant with Al or Zn, was found to raise the deposit steeply, to several layers. All four functionals put every checked deposition from a halide, a carbonyl or RuO4 too far uphill, by about half of its enthalpy's mean size, so a lack of growth, or etching, may be false even where they agree. This model missed our pass mark against published processes (70% of each outcome right, and temperatures within 50 K, better than guessing their median and 75% in order). So did an earlier version, whose cases guided its changes. It ran at its own doses, on flat faces, and is fitted to no case, but wasn't built blind to any. Growth counted, self-limited or not, at any temperature that the paper tried, unless one foreign solid stayed favoured. The figures are rev-vdW-DF2's. Its new cases are too few for a pass. Of 6 processes that grew the metal, it grew it in 3, but all of those are just old cases with one more dose. In 6 that grew an oxide or a nitride, it grew no metal, but nothing else either. For 7 precursors, its temperatures of decomposition were a mean 219 K from the published ones (42% of the absolute temperature; +162 K with its sign), or 120 K (23%; +40 K) if their carbon can become graphite, against 85 K for guessing their median. Many of the published ones are only upper bounds, and one is disputed. On the old cases, which are no test of the changes, it grew the metal in 19 of the 24 that did (RPBE in 4, and rev-vdW-DF2 in 2 if every adsorbate crowds every other), and wrongly in 3 of the 11 that didn't. It was off by 78 K (16%; +58 K) in 18 lowest reported temperatures of growth, against 47 K for guessing, and by 267 K (50%; +255 K) in 8 of decomposition, or 126 K (24%; +37 K) with graphite, against 86 K. Temperatures outside 50 to 650 °C count as those ends, and without graphite 9 of the 15 precursors didn't decompose below 650 °C. Most of the processes that grew the metal burn the ligands of Ru, Rh or Ir, and none confirms the model's growth from a chloride, or of a silicide or an aluminide. The model also missed our pass mark on published processes for Co, Cu, Ni, Pt, W and four nitrides, with no silicide or aluminide among them. They were listed beforehand, but the model was then changed after runs on closely related cycles, and a few weren't calculated. In rev-vdW-DF2 it grew the metal in 13 of 15 that did (7 if every adsorbate crowds every other, and 4 in RPBE), though two of those were only a Cu precursor's own decomposition. The count stayed at 13 until more of nitrogen's steps were added, which made it 14, but that came after these results had been seen, so the gain is no test. It grew the metal in just 2 of 12 more that had been set aside as poorer tests. It grew a conducting nitride in 2 of 10 that did, and only from 450 °C. Of 28 that gave an oxide, another nitride or nothing, it wrongly grew the conductor in 11 (4 with that crowding), and nothing in 14. With O₂ or O₃ as the only co-reactant, all 12 processes of Co, Cu, Ni and W really gave oxides, but it gave the metal in 7. It was off by a mean 122 K (23% of the absolute temperature; +89 K with its sign) in 11 lowest reported temperatures of growth, most of all on the nitrides, against 79 K for guessing their median. In 11 temperatures of decomposition, many only bounds and none on Cu or Ni, it was off by 264 K (51%; +264 K), or 135 K (26%; +84 K) with graphite, against 66 K. Those figures count as 650 °C the 2 that didn't grow below that, and the 7 that didn't decompose (1 with graphite)."], "members": [{"member": "Ni(CH2CHCH2)2", "note": "Perhaps lower in rev-vdW-DF2, r²SCAN+rVV10, optB88-vdW and RPBE. With shared crowding, 473 K. Any metal from the precursor by itself grows at this compound face's rates, though it would soon cover the face, so such growth may be false. The precursor's carbon has no sink in the model's main runs, so any that stays shuts the face, and limits the growth by assumption. A lack of deposition by the precursor alone, or a window's upper end, is therefore no sign that it's stable. In the other limit, if its carbon can also become graphite with no barrier, which may be too easy, the precursor alone first goes on depositing at 250 °C in rev-vdW-DF2. Near or below the simulated amounts of Ni* and CH2CHCH2*, DFT's layers rebuild the face or react, so their saturation is unsure, and a real face may go on reacting.", "rev-vdW-DF2": 323.0, "r²SCAN+rVV10": 323.0, "optB88-vdW": 323.0, "RPBE": 323.0}, {"member": "Ni(CH2CHCH2)Cp", "note": "Perhaps lower in rev-vdW-DF2, r²SCAN+rVV10, optB88-vdW and RPBE. With shared crowding, 448 K. Any metal from the precursor by itself grows at this compound face's rates, though it would soon cover the face, so such growth may be false. The precursor's carbon has no sink in the model's main runs, so any that stays shuts the face, and limits the growth by assumption. A lack of deposition by the precursor alone, or a window's upper end, is therefore no sign that it's stable. In the other limit, if its carbon can also become graphite with no barrier, which may be too easy, the precursor alone first goes on depositing at 550 °C in rev-vdW-DF2.", "rev-vdW-DF2": 323.0, "r²SCAN+rVV10": 323.0, "optB88-vdW": 323.0, "RPBE": 323.0}, {"member": "Ni(CO)4", "note": "None up to 923 K in rev-vdW-DF2, r²SCAN+rVV10, optB88-vdW and RPBE. Any metal from the precursor by itself grows at this compound face's rates, though it would soon cover the face, so such growth may be false. The precursor's carbon has no sink in the model's main runs, so any that stays shuts the face, and limits the growth by assumption. A lack of deposition by the precursor alone, or a window's upper end, is therefore no sign that it's stable. In the other limit, if its carbon can also become graphite with no barrier, which may be too easy, the precursor alone first goes on depositing at 275 °C in rev-vdW-DF2. Near or below the simulated amounts of Ni*, DFT's layers rebuild the face or react, so their saturation is unsure, and a real face may go on reacting."}, {"member": "Ni(EtCp)2", "note": "None up to 923 K in RPBE. Perhaps lower in rev-vdW-DF2, r²SCAN+rVV10 and optB88-vdW. Any metal from the precursor by itself grows at this compound face's rates, though it would soon cover the face, so such growth may be false. The precursor's carbon has no sink in the model's main runs, so any that stays shuts the face, and limits the growth by assumption. A lack of deposition by the precursor alone, or a window's upper end, is therefore no sign that it's stable. Near or below the simulated amounts of Ni*, DFT's layers rebuild the face or react, so their saturation is unsure, and a real face may go on reacting.", "rev-vdW-DF2": 323.0, "r²SCAN+rVV10": 323.0, "optB88-vdW": 323.0}, {"member": "Ni(Me-amd)2", "note": "Perhaps lower in rev-vdW-DF2, r²SCAN+rVV10, optB88-vdW and RPBE. With shared crowding, 398 K. Any metal from the precursor by itself grows at this compound face's rates, though it would soon cover the face, so such growth may be false. As the precursor lands, a ligand already lets go of much of its hold on the metal, so its binding includes that, and its first barriers aren't those of the whole molecule. Whether a search finds such a form is partly chance, and can make similar precursors' binding differ by over 2 eV. The precursor's carbon has no sink in the model's main runs, so any that stays shuts the face, and limits the growth by assumption. A lack of deposition by the precursor alone, or a window's upper end, is therefore no sign that it's stable. In the other limit, if its carbon can also become graphite with no barrier, which may be too easy, the precursor alone first goes on depositing at 325 °C in rev-vdW-DF2. Near or below the simulated amounts of Ni*, DFT's layers rebuild the face or react, so their saturation is unsure, and a real face may go on reacting.", "rev-vdW-DF2": 323.0, "r²SCAN+rVV10": 323.0, "optB88-vdW": 323.0, "RPBE": 323.0}, {"member": "Ni(acac)2", "note": "None up to 923 K in RPBE. Perhaps lower in rev-vdW-DF2, r²SCAN+rVV10 and optB88-vdW. The precursor's carbon has no sink in the model's main runs, so any that stays shuts the face, and limits the growth by assumption. A lack of deposition by the precursor alone, or a window's upper end, is therefore no sign that it's stable. In the other limit, if its carbon can also become graphite with no barrier, which may be too easy, the precursor alone still stops up to 650 °C in rev-vdW-DF2. Other residues, or fragments that don't reach bare C, can still shut the face, so that is no sign of stability either. Near or below the simulated amounts of O*, DFT's layers rebuild the face or react, so their saturation is unsure, and a real face may go on reacting.", "rev-vdW-DF2": 323.0, "r²SCAN+rVV10": 323.0, "optB88-vdW": 323.0}, {"member": "Ni(dmap)2", "note": "None up to 923 K in RPBE. Perhaps lower in rev-vdW-DF2, r²SCAN+rVV10 and optB88-vdW. With shared crowding, 473 K. Any metal from the precursor by itself grows at this compound face's rates, though it would soon cover the face, so such growth may be false. The precursor's carbon has no sink in the model's main runs, so any that stays shuts the face, and limits the growth by assumption. A lack of deposition by the precursor alone, or a window's upper end, is therefore no sign that it's stable. In the other limit, if its carbon can also become graphite with no barrier, which may be too easy, the precursor alone still stops up to 650 °C in rev-vdW-DF2. Other residues, or fragments that don't reach bare C, can still shut the face, so that is no sign of stability either. Near or below the simulated amounts of O*, DFT's layers rebuild the face or react, so their saturation is unsure, and a real face may go on reacting.", "rev-vdW-DF2": 323.0, "r²SCAN+rVV10": 323.0, "optB88-vdW": 323.0}, {"member": "Ni(iPr-amd)2", "note": "None up to 923 K in RPBE. Any metal from the precursor by itself grows at this compound face's rates, though it would soon cover the face, so such growth may be false. As the precursor lands, a ligand already lets go of much of its hold on the metal, so its binding includes that, and its first barriers aren't those of the whole molecule. Whether a search finds such a form is partly chance, and can make similar precursors' binding differ by over 2 eV. The precursor's carbon has no sink in the model's main runs, so any that stays shuts the face, and limits the growth by assumption. A lack of deposition by the precursor alone, or a window's upper end, is therefore no sign that it's stable."}, {"member": "Ni(iPr-dad)2", "note": "None up to 923 K in RPBE. With shared crowding, 448 K. Any metal from the precursor by itself grows at this compound face's rates, though it would soon cover the face, so such growth may be false. The precursor's carbon has no sink in the model's main runs, so any that stays shuts the face, and limits the growth by assumption. A lack of deposition by the precursor alone, or a window's upper end, is therefore no sign that it's stable. In the other limit, if its carbon can also become graphite with no barrier, which may be too easy, the precursor alone first goes on depositing at 400 °C in rev-vdW-DF2.", "rev-vdW-DF2": 373.0, "r²SCAN+rVV10": 373.0, "optB88-vdW": 398.0}, {"member": "Ni(tmeda)Cl2", "note": "None up to 923 K in rev-vdW-DF2, r²SCAN+rVV10 and optB88-vdW. Any metal from the precursor by itself grows at this compound face's rates, though it would soon cover the face, so such growth may be false. The precursor's carbon has no sink in the model's main runs, so any that stays shuts the face, and limits the growth by assumption. A lack of deposition by the precursor alone, or a window's upper end, is therefore no sign that it's stable. In the other limit, if its carbon can also become graphite with no barrier, which may be too easy, the precursor alone first goes on depositing at 575 °C in rev-vdW-DF2. Each functional takes free Ni(tmeda)Cl2 at its own lowest spin, with 0 unpaired electrons in rev-vdW-DF2, but 2 in r²SCAN+rVV10 and 2 in RPBE. On the face they all began from rev-vdW-DF2's spin, so one that favours another may bind it too weakly, by up to several tenths of an eV. Near or below the simulated amounts of Ni* and Cl*, DFT's layers rebuild the face or react, so their saturation is unsure, and a real face may go on reacting.", "RPBE": 923.0}, {"member": "NiCp(NO)", "note": "Perhaps lower in rev-vdW-DF2, r²SCAN+rVV10 and optB88-vdW. With shared crowding, 498 K. Any metal from the precursor by itself grows at this compound face's rates, though it would soon cover the face, so such growth may be false. The precursor's carbon has no sink in the model's main runs, so any that stays shuts the face, and limits the growth by assumption. A lack of deposition by the precursor alone, or a window's upper end, is therefore no sign that it's stable. In the other limit, if its carbon can also become graphite with no barrier, which may be too easy, the precursor alone still stops up to 650 °C in rev-vdW-DF2. Other residues, or fragments that don't reach bare C, can still shut the face, so that is no sign of stability either. Near or below the simulated amounts of N* and O*, DFT's layers rebuild the face or react, so their saturation is unsure, and a real face may go on reacting.", "rev-vdW-DF2": 323.0, "r²SCAN+rVV10": 323.0, "optB88-vdW": 323.0}, {"member": "NiCp2", "note": "None up to 923 K in RPBE. Perhaps lower in rev-vdW-DF2 and optB88-vdW. With shared crowding, 473 K. Any metal from the precursor by itself grows at this compound face's rates, though it would soon cover the face, so such growth may be false. The precursor's carbon has no sink in the model's main runs, so any that stays shuts the face, and limits the growth by assumption. A lack of deposition by the precursor alone, or a window's upper end, is therefore no sign that it's stable. In the other limit, if its carbon can also become graphite with no barrier, which may be too easy, the precursor alone first goes on depositing at 625 °C in rev-vdW-DF2.", "rev-vdW-DF2": 323.0, "r²SCAN+rVV10": 348.0, "optB88-vdW": 323.0}]}, {"quantity": "the lowest temperature at which the precursor by itself goes on depositing if its carbon can also become graphite with no barrier, in K", "methods_and_checks": ["Our own mean-field simulations of thermal ALD on one face of the film, every 25 °C from 50 to 650 °C, with rate constants from plane-wave DFT: rev-vdW-DF2's structures and vibrations, and each functional's single points. The model has only the film's own surface and buries free carbon only where a quantity says so, so it can miss the decomposition that ends a real window. It assumes that by-products never return, so that an uphill cycle can run, that a dose of Si or B limits itself, and that just one layer of a compound film can react in a cycle, and mixes freely. It also assumes that H and a co-reactant's own species don't crowd the precursor's, though in DFT's layers they do. Many windows rest on that, so a note gives rev-vdW-DF2's value with shared crowding where it differs. Each cycle has its own list of steps, whose choice can change a carbon-bearing precursor's growth hundreds of times, and decide whether there is any. A full layer can jam, since a step's products need their whole size in it, which can give a false lack of growth. Growth can be very sensitive to those sizes: making one residue 7% smaller cut one cycle's a hundredfold, and giving fragments that differ only in H their own sizes, in place of one, moved some onsets by over 200 K, in several functionals alike. Growth counts as the film's where it's near its composition, the precursor doesn't go on depositing with its residues, and no one foreign solid stays favoured, with over one atom a nm² of its foreign elements on the face, through all the doses (in unlimited growth, the precursor's) of the last cycle, or of most of the last ones where they swing. One usually is after some dose, so a real film may be impure. Growth doesn't count as self-limited where a longer dose of the precursor, or of a co-reactant with Al or Zn, was found to raise the deposit steeply, to several layers. All four functionals put every checked deposition from a halide, a carbonyl or RuO4 too far uphill, by about half of its enthalpy's mean size, so a lack of growth, or etching, may be false even where they agree. This model missed our pass mark against published processes (70% of each outcome right, and temperatures within 50 K, better than guessing their median and 75% in order). So did an earlier version, whose cases guided its changes. It ran at its own doses, on flat faces, and is fitted to no case, but wasn't built blind to any. Growth counted, self-limited or not, at any temperature that the paper tried, unless one foreign solid stayed favoured. The figures are rev-vdW-DF2's. Its new cases are too few for a pass. Of 6 processes that grew the metal, it grew it in 3, but all of those are just old cases with one more dose. In 6 that grew an oxide or a nitride, it grew no metal, but nothing else either. For 7 precursors, its temperatures of decomposition were a mean 219 K from the published ones (42% of the absolute temperature; +162 K with its sign), or 120 K (23%; +40 K) if their carbon can become graphite, against 85 K for guessing their median. Many of the published ones are only upper bounds, and one is disputed. On the old cases, which are no test of the changes, it grew the metal in 19 of the 24 that did (RPBE in 4, and rev-vdW-DF2 in 2 if every adsorbate crowds every other), and wrongly in 3 of the 11 that didn't. It was off by 78 K (16%; +58 K) in 18 lowest reported temperatures of growth, against 47 K for guessing, and by 267 K (50%; +255 K) in 8 of decomposition, or 126 K (24%; +37 K) with graphite, against 86 K. Temperatures outside 50 to 650 °C count as those ends, and without graphite 9 of the 15 precursors didn't decompose below 650 °C. Most of the processes that grew the metal burn the ligands of Ru, Rh or Ir, and none confirms the model's growth from a chloride, or of a silicide or an aluminide. The model also missed our pass mark on published processes for Co, Cu, Ni, Pt, W and four nitrides, with no silicide or aluminide among them. They were listed beforehand, but the model was then changed after runs on closely related cycles, and a few weren't calculated. In rev-vdW-DF2 it grew the metal in 13 of 15 that did (7 if every adsorbate crowds every other, and 4 in RPBE), though two of those were only a Cu precursor's own decomposition. The count stayed at 13 until more of nitrogen's steps were added, which made it 14, but that came after these results had been seen, so the gain is no test. It grew the metal in just 2 of 12 more that had been set aside as poorer tests. It grew a conducting nitride in 2 of 10 that did, and only from 450 °C. Of 28 that gave an oxide, another nitride or nothing, it wrongly grew the conductor in 11 (4 with that crowding), and nothing in 14. With O₂ or O₃ as the only co-reactant, all 12 processes of Co, Cu, Ni and W really gave oxides, but it gave the metal in 7. It was off by a mean 122 K (23% of the absolute temperature; +89 K with its sign) in 11 lowest reported temperatures of growth, most of all on the nitrides, against 79 K for guessing their median. In 11 temperatures of decomposition, many only bounds and none on Cu or Ni, it was off by 264 K (51%; +264 K), or 135 K (26%; +84 K) with graphite, against 66 K. Those figures count as 650 °C the 2 that didn't grow below that, and the 7 that didn't decompose (1 with graphite)."], "members": [{"member": "Ni(CH2CHCH2)2", "note": "Any metal from the precursor by itself grows at this compound face's rates, though it would soon cover the face, so such growth may be false. The precursor's carbon has no sink in the model's main runs, so any that stays shuts the face, and limits the growth by assumption. A lack of deposition by the precursor alone, or a window's upper end, is therefore no sign that it's stable. In the other limit, if its carbon can also become graphite with no barrier, which may be too easy, the precursor alone first goes on depositing at 250 °C in rev-vdW-DF2. Near or below the simulated amounts of Ni* and CH2CHCH2*, DFT's layers rebuild the face or react, so their saturation is unsure, and a real face may go on reacting.", "rev-vdW-DF2": 523.0, "r²SCAN+rVV10": 523.0, "optB88-vdW": 523.0, "RPBE": 498.0}, {"member": "Ni(CH2CHCH2)Cp", "note": "No temperature can be given in RPBE. Any metal from the precursor by itself grows at this compound face's rates, though it would soon cover the face, so such growth may be false. The precursor's carbon has no sink in the model's main runs, so any that stays shuts the face, and limits the growth by assumption. A lack of deposition by the precursor alone, or a window's upper end, is therefore no sign that it's stable. In the other limit, if its carbon can also become graphite with no barrier, which may be too easy, the precursor alone first goes on depositing at 550 °C in rev-vdW-DF2.", "rev-vdW-DF2": 823.0, "r²SCAN+rVV10": 873.0, "optB88-vdW": 848.0}, {"member": "Ni(CO)4", "note": "No temperature can be given in RPBE. With shared crowding, none. Any metal from the precursor by itself grows at this compound face's rates, though it would soon cover the face, so such growth may be false. The precursor's carbon has no sink in the model's main runs, so any that stays shuts the face, and limits the growth by assumption. A lack of deposition by the precursor alone, or a window's upper end, is therefore no sign that it's stable. In the other limit, if its carbon can also become graphite with no barrier, which may be too easy, the precursor alone first goes on depositing at 275 °C in rev-vdW-DF2. Near or below the simulated amounts of Ni*, DFT's layers rebuild the face or react, so their saturation is unsure, and a real face may go on reacting.", "optB88-vdW": 498.0}, {"member": "Ni(EtCp)2", "note": "No temperature can be given in RPBE. With shared crowding, none. Any metal from the precursor by itself grows at this compound face's rates, though it would soon cover the face, so such growth may be false. The precursor's carbon has no sink in the model's main runs, so any that stays shuts the face, and limits the growth by assumption. A lack of deposition by the precursor alone, or a window's upper end, is therefore no sign that it's stable. Near or below the simulated amounts of Ni*, DFT's layers rebuild the face or react, so their saturation is unsure, and a real face may go on reacting.", "rev-vdW-DF2": 423.0, "optB88-vdW": 398.0}, {"member": "Ni(Me-amd)2", "note": "With shared crowding, 748 K. Any metal from the precursor by itself grows at this compound face's rates, though it would soon cover the face, so such growth may be false. As the precursor lands, a ligand already lets go of much of its hold on the metal, so its binding includes that, and its first barriers aren't those of the whole molecule. Whether a search finds such a form is partly chance, and can make similar precursors' binding differ by over 2 eV. The precursor's carbon has no sink in the model's main runs, so any that stays shuts the face, and limits the growth by assumption. A lack of deposition by the precursor alone, or a window's upper end, is therefore no sign that it's stable. In the other limit, if its carbon can also become graphite with no barrier, which may be too easy, the precursor alone first goes on depositing at 325 °C in rev-vdW-DF2. Near or below the simulated amounts of Ni*, DFT's layers rebuild the face or react, so their saturation is unsure, and a real face may go on reacting.", "RPBE": 673.0}, {"member": "Ni(acac)2", "note": "No temperature can be given in rev-vdW-DF2, r²SCAN+rVV10, optB88-vdW and RPBE. The precursor's carbon has no sink in the model's main runs, so any that stays shuts the face, and limits the growth by assumption. A lack of deposition by the precursor alone, or a window's upper end, is therefore no sign that it's stable. In the other limit, if its carbon can also become graphite with no barrier, which may be too easy, the precursor alone still stops up to 650 °C in rev-vdW-DF2. Other residues, or fragments that don't reach bare C, can still shut the face, so that is no sign of stability either. Near or below the simulated amounts of O*, DFT's layers rebuild the face or react, so their saturation is unsure, and a real face may go on reacting."}, {"member": "Ni(dmap)2", "note": "No temperature can be given in rev-vdW-DF2, r²SCAN+rVV10, optB88-vdW and RPBE. Any metal from the precursor by itself grows at this compound face's rates, though it would soon cover the face, so such growth may be false. The precursor's carbon has no sink in the model's main runs, so any that stays shuts the face, and limits the growth by assumption. A lack of deposition by the precursor alone, or a window's upper end, is therefore no sign that it's stable. In the other limit, if its carbon can also become graphite with no barrier, which may be too easy, the precursor alone still stops up to 650 °C in rev-vdW-DF2. Other residues, or fragments that don't reach bare C, can still shut the face, so that is no sign of stability either. Near or below the simulated amounts of O*, DFT's layers rebuild the face or react, so their saturation is unsure, and a real face may go on reacting."}, {"member": "Ni(iPr-amd)2", "note": "No temperature can be given in RPBE. With shared crowding, none. Any metal from the precursor by itself grows at this compound face's rates, though it would soon cover the face, so such growth may be false. As the precursor lands, a ligand already lets go of much of its hold on the metal, so its binding includes that, and its first barriers aren't those of the whole molecule. Whether a search finds such a form is partly chance, and can make similar precursors' binding differ by over 2 eV. The precursor's carbon has no sink in the model's main runs, so any that stays shuts the face, and limits the growth by assumption. A lack of deposition by the precursor alone, or a window's upper end, is therefore no sign that it's stable.", "r²SCAN+rVV10": 673.0}, {"member": "Ni(iPr-dad)2", "note": "No temperature can be given in RPBE. With shared crowding, none. Any metal from the precursor by itself grows at this compound face's rates, though it would soon cover the face, so such growth may be false. The precursor's carbon has no sink in the model's main runs, so any that stays shuts the face, and limits the growth by assumption. A lack of deposition by the precursor alone, or a window's upper end, is therefore no sign that it's stable. In the other limit, if its carbon can also become graphite with no barrier, which may be too easy, the precursor alone first goes on depositing at 400 °C in rev-vdW-DF2.", "rev-vdW-DF2": 673.0}, {"member": "Ni(tmeda)Cl2", "note": "With shared crowding, 898 K. Any metal from the precursor by itself grows at this compound face's rates, though it would soon cover the face, so such growth may be false. The precursor's carbon has no sink in the model's main runs, so any that stays shuts the face, and limits the growth by assumption. A lack of deposition by the precursor alone, or a window's upper end, is therefore no sign that it's stable. In the other limit, if its carbon can also become graphite with no barrier, which may be too easy, the precursor alone first goes on depositing at 575 °C in rev-vdW-DF2. Each functional takes free Ni(tmeda)Cl2 at its own lowest spin, with 0 unpaired electrons in rev-vdW-DF2, but 2 in r²SCAN+rVV10 and 2 in RPBE. On the face they all began from rev-vdW-DF2's spin, so one that favours another may bind it too weakly, by up to several tenths of an eV. Near or below the simulated amounts of Ni* and Cl*, DFT's layers rebuild the face or react, so their saturation is unsure, and a real face may go on reacting.", "rev-vdW-DF2": 848.0, "r²SCAN+rVV10": 848.0, "optB88-vdW": 848.0, "RPBE": 723.0}, {"member": "NiCp(NO)", "note": "No temperature can be given in rev-vdW-DF2, optB88-vdW and RPBE. With shared crowding, 898 K. Any metal from the precursor by itself grows at this compound face's rates, though it would soon cover the face, so such growth may be false. The precursor's carbon has no sink in the model's main runs, so any that stays shuts the face, and limits the growth by assumption. A lack of deposition by the precursor alone, or a window's upper end, is therefore no sign that it's stable. In the other limit, if its carbon can also become graphite with no barrier, which may be too easy, the precursor alone still stops up to 650 °C in rev-vdW-DF2. Other residues, or fragments that don't reach bare C, can still shut the face, so that is no sign of stability either. Near or below the simulated amounts of N* and O*, DFT's layers rebuild the face or react, so their saturation is unsure, and a real face may go on reacting.", "r²SCAN+rVV10": 923.0}, {"member": "NiCp2", "note": "No temperature can be given in r²SCAN+rVV10 and RPBE. With shared crowding, none. Any metal from the precursor by itself grows at this compound face's rates, though it would soon cover the face, so such growth may be false. The precursor's carbon has no sink in the model's main runs, so any that stays shuts the face, and limits the growth by assumption. A lack of deposition by the precursor alone, or a window's upper end, is therefore no sign that it's stable. In the other limit, if its carbon can also become graphite with no barrier, which may be too easy, the precursor alone first goes on depositing at 625 °C in rev-vdW-DF2.", "rev-vdW-DF2": 898.0, "optB88-vdW": 898.0}]}, {"quantity": "the width of the film's window of self-limited growth up to 400 °C, in K (25 for each temperature in it)", "methods_and_checks": ["Our own mean-field simulations of thermal ALD on one face of the film, every 25 °C from 50 to 650 °C, with rate constants from plane-wave DFT: rev-vdW-DF2's structures and vibrations, and each functional's single points. The model has only the film's own surface and buries free carbon only where a quantity says so, so it can miss the decomposition that ends a real window. It assumes that by-products never return, so that an uphill cycle can run, that a dose of Si or B limits itself, and that just one layer of a compound film can react in a cycle, and mixes freely. It also assumes that H and a co-reactant's own species don't crowd the precursor's, though in DFT's layers they do. Many windows rest on that, so a note gives rev-vdW-DF2's value with shared crowding where it differs. Each cycle has its own list of steps, whose choice can change a carbon-bearing precursor's growth hundreds of times, and decide whether there is any. A full layer can jam, since a step's products need their whole size in it, which can give a false lack of growth. Growth can be very sensitive to those sizes: making one residue 7% smaller cut one cycle's a hundredfold, and giving fragments that differ only in H their own sizes, in place of one, moved some onsets by over 200 K, in several functionals alike. Growth counts as the film's where it's near its composition, the precursor doesn't go on depositing with its residues, and no one foreign solid stays favoured, with over one atom a nm² of its foreign elements on the face, through all the doses (in unlimited growth, the precursor's) of the last cycle, or of most of the last ones where they swing. One usually is after some dose, so a real film may be impure. Growth doesn't count as self-limited where a longer dose of the precursor, or of a co-reactant with Al or Zn, was found to raise the deposit steeply, to several layers. All four functionals put every checked deposition from a halide, a carbonyl or RuO4 too far uphill, by about half of its enthalpy's mean size, so a lack of growth, or etching, may be false even where they agree. This model missed our pass mark against published processes (70% of each outcome right, and temperatures within 50 K, better than guessing their median and 75% in order). So did an earlier version, whose cases guided its changes. It ran at its own doses, on flat faces, and is fitted to no case, but wasn't built blind to any. Growth counted, self-limited or not, at any temperature that the paper tried, unless one foreign solid stayed favoured. The figures are rev-vdW-DF2's. Its new cases are too few for a pass. Of 6 processes that grew the metal, it grew it in 3, but all of those are just old cases with one more dose. In 6 that grew an oxide or a nitride, it grew no metal, but nothing else either. For 7 precursors, its temperatures of decomposition were a mean 219 K from the published ones (42% of the absolute temperature; +162 K with its sign), or 120 K (23%; +40 K) if their carbon can become graphite, against 85 K for guessing their median. Many of the published ones are only upper bounds, and one is disputed. On the old cases, which are no test of the changes, it grew the metal in 19 of the 24 that did (RPBE in 4, and rev-vdW-DF2 in 2 if every adsorbate crowds every other), and wrongly in 3 of the 11 that didn't. It was off by 78 K (16%; +58 K) in 18 lowest reported temperatures of growth, against 47 K for guessing, and by 267 K (50%; +255 K) in 8 of decomposition, or 126 K (24%; +37 K) with graphite, against 86 K. Temperatures outside 50 to 650 °C count as those ends, and without graphite 9 of the 15 precursors didn't decompose below 650 °C. Most of the processes that grew the metal burn the ligands of Ru, Rh or Ir, and none confirms the model's growth from a chloride, or of a silicide or an aluminide. The model also missed our pass mark on published processes for Co, Cu, Ni, Pt, W and four nitrides, with no silicide or aluminide among them. They were listed beforehand, but the model was then changed after runs on closely related cycles, and a few weren't calculated. In rev-vdW-DF2 it grew the metal in 13 of 15 that did (7 if every adsorbate crowds every other, and 4 in RPBE), though two of those were only a Cu precursor's own decomposition. The count stayed at 13 until more of nitrogen's steps were added, which made it 14, but that came after these results had been seen, so the gain is no test. It grew the metal in just 2 of 12 more that had been set aside as poorer tests. It grew a conducting nitride in 2 of 10 that did, and only from 450 °C. Of 28 that gave an oxide, another nitride or nothing, it wrongly grew the conductor in 11 (4 with that crowding), and nothing in 14. With O₂ or O₃ as the only co-reactant, all 12 processes of Co, Cu, Ni and W really gave oxides, but it gave the metal in 7. It was off by a mean 122 K (23% of the absolute temperature; +89 K with its sign) in 11 lowest reported temperatures of growth, most of all on the nitrides, against 79 K for guessing their median. In 11 temperatures of decomposition, many only bounds and none on Cu or Ni, it was off by 264 K (51%; +264 K), or 135 K (26%; +84 K) with graphite, against 66 K. Those figures count as 650 °C the 2 that didn't grow below that, and the 7 that didn't decompose (1 with graphite)."], "members": [{"member": "Ni(CH2CHCH2)2", "note": "Any metal from the precursor by itself grows at this compound face's rates, though it would soon cover the face, so such growth may be false. The precursor's carbon has no sink in the model's main runs, so any that stays shuts the face, and limits the growth by assumption. A lack of deposition by the precursor alone, or a window's upper end, is therefore no sign that it's stable. In the other limit, if its carbon can also become graphite with no barrier, which may be too easy, the precursor alone first goes on depositing at 250 °C in rev-vdW-DF2. At 225 °C in RPBE, where no growth is given, Ni starts to deposit within 200 more cycles, though perhaps not as the pure film. A functional was run so long at one temperature at most, so growth may start late at others too. Near or below the simulated amounts of Ni*, CH2CHCH2* and Cl*, DFT's layers rebuild the face or react, so their saturation is unsure, and a real face may go on reacting.", "rev-vdW-DF2": 0.0, "RPBE": 0.0}, {"member": "Ni(CH2CHCH2)Cp", "note": "With shared crowding, 0 K. The model keeps such atoms on top, for another dose to remove, so a real film may be less pure, or that solid. Any metal from the precursor by itself grows at this compound face's rates, though it would soon cover the face, so such growth may be false. The precursor's carbon has no sink in the model's main runs, so any that stays shuts the face, and limits the growth by assumption. A lack of deposition by the precursor alone, or a window's upper end, is therefore no sign that it's stable. In the other limit, if its carbon can also become graphite with no barrier, which may be too easy, the precursor alone first goes on depositing at 550 °C in rev-vdW-DF2. In rev-vdW-DF2 at 325 °C a dose converts or removes nearly all of the main solid in the one layer within reach, so with a deeper reach it might go on. Near or below the simulated amounts of Cl*, DFT's layers rebuild the face or react, so their saturation is unsure, and a real face may go on reacting.", "RPBE": 0.0}, {"member": "Ni(CO)4", "note": "With shared crowding, 0 K. Any metal from the precursor by itself grows at this compound face's rates, though it would soon cover the face, so such growth may be false. The precursor's carbon has no sink in the model's main runs, so any that stays shuts the face, and limits the growth by assumption. A lack of deposition by the precursor alone, or a window's upper end, is therefore no sign that it's stable. In the other limit, if its carbon can also become graphite with no barrier, which may be too easy, the precursor alone first goes on depositing at 275 °C in rev-vdW-DF2. Near or below the simulated amounts of Ni* and Cl*, DFT's layers rebuild the face or react, so their saturation is unsure, and a real face may go on reacting.", "RPBE": 0.0}, {"member": "Ni(EtCp)2", "note": "Any metal from the precursor by itself grows at this compound face's rates, though it would soon cover the face, so such growth may be false. The precursor's carbon has no sink in the model's main runs, so any that stays shuts the face, and limits the growth by assumption. A lack of deposition by the precursor alone, or a window's upper end, is therefore no sign that it's stable. Growth counts as self-limited at 500 to 525 °C in r²SCAN+rVV10, though it's unlimited at a lower temperature. Only thresholds tell the two apart, so it may still rise in step with the dose. A functional was run so long at one temperature at most, so growth may start late at others too. Near or below the simulated amounts of Ni* and Cl*, DFT's layers rebuild the face or react, so their saturation is unsure, and a real face may go on reacting.", "rev-vdW-DF2": 0.0, "RPBE": 0.0}, {"member": "Ni(Me-amd)2", "note": "With shared crowding, 25 K. Any metal from the precursor by itself grows at this compound face's rates, though it would soon cover the face, so such growth may be false. As the precursor lands, a ligand already lets go of much of its hold on the metal, so its binding includes that, and its first barriers aren't those of the whole molecule. Whether a search finds such a form is partly chance, and can make similar precursors' binding differ by over 2 eV. The precursor's carbon has no sink in the model's main runs, so any that stays shuts the face, and limits the growth by assumption. A lack of deposition by the precursor alone, or a window's upper end, is therefore no sign that it's stable. In the other limit, if its carbon can also become graphite with no barrier, which may be too easy, the precursor alone first goes on depositing at 325 °C in rev-vdW-DF2. In rev-vdW-DF2 at 225 and 325 to 400 °C a dose converts or removes nearly all of the main solid in the one layer within reach, so with a deeper reach it might go on. Near or below the simulated amounts of Ni* and Cl*, DFT's layers rebuild the face or react, so their saturation is unsure, and a real face may go on reacting.", "rev-vdW-DF2": 0.0, "RPBE": 0.0}, {"member": "Ni(PF3)4", "rev-vdW-DF2": 0.0, "RPBE": 0.0}, {"member": "Ni(acac)2", "note": "The precursor's carbon has no sink in the model's main runs, so any that stays shuts the face, and limits the growth by assumption. A lack of deposition by the precursor alone, or a window's upper end, is therefore no sign that it's stable. In the other limit, if its carbon can also become graphite with no barrier, which may be too easy, the precursor alone still stops up to 650 °C in rev-vdW-DF2. Other residues, or fragments that don't reach bare C, can still shut the face, so that is no sign of stability either. Near or below the simulated amounts of Cl* and O*, DFT's layers rebuild the face or react, so their saturation is unsure, and a real face may go on reacting.", "rev-vdW-DF2": 0.0, "RPBE": 0.0}, {"member": "Ni(dmap)2", "note": "Any metal from the precursor by itself grows at this compound face's rates, though it would soon cover the face, so such growth may be false. The precursor's carbon has no sink in the model's main runs, so any that stays shuts the face, and limits the growth by assumption. A lack of deposition by the precursor alone, or a window's upper end, is therefore no sign that it's stable. In the other limit, if its carbon can also become graphite with no barrier, which may be too easy, the precursor alone still stops up to 650 °C in rev-vdW-DF2. Other residues, or fragments that don't reach bare C, can still shut the face, so that is no sign of stability either. Near or below the simulated amounts of O*, DFT's layers rebuild the face or react, so their saturation is unsure, and a real face may go on reacting.", "rev-vdW-DF2": 0.0, "RPBE": 0.0}, {"member": "Ni(iPr-amd)2", "note": "Any metal from the precursor by itself grows at this compound face's rates, though it would soon cover the face, so such growth may be false. As the precursor lands, a ligand already lets go of much of its hold on the metal, so its binding includes that, and its first barriers aren't those of the whole molecule. Whether a search finds such a form is partly chance, and can make similar precursors' binding differ by over 2 eV. The precursor's carbon has no sink in the model's main runs, so any that stays shuts the face, and limits the growth by assumption. A lack of deposition by the precursor alone, or a window's upper end, is therefore no sign that it's stable.", "rev-vdW-DF2": 0.0, "RPBE": 0.0}, {"member": "Ni(iPr-dad)2", "note": "Any metal from the precursor by itself grows at this compound face's rates, though it would soon cover the face, so such growth may be false. The precursor's carbon has no sink in the model's main runs, so any that stays shuts the face, and limits the growth by assumption. A lack of deposition by the precursor alone, or a window's upper end, is therefore no sign that it's stable. In the other limit, if its carbon can also become graphite with no barrier, which may be too easy, the precursor alone first goes on depositing at 400 °C in rev-vdW-DF2.", "rev-vdW-DF2": 0.0, "RPBE": 0.0}, {"member": "Ni(tmeda)Cl2", "note": "With shared crowding, 25 K. Any metal from the precursor by itself grows at this compound face's rates, though it would soon cover the face, so such growth may be false. The precursor's carbon has no sink in the model's main runs, so any that stays shuts the face, and limits the growth by assumption. A lack of deposition by the precursor alone, or a window's upper end, is therefore no sign that it's stable. In the other limit, if its carbon can also become graphite with no barrier, which may be too easy, the precursor alone first goes on depositing at 575 °C in rev-vdW-DF2. Each functional takes free Ni(tmeda)Cl2 at its own lowest spin, with 0 unpaired electrons in rev-vdW-DF2, but 2 in r²SCAN+rVV10 and 2 in RPBE. On the face they all began from rev-vdW-DF2's spin, so one that favours another may bind it too weakly, by up to several tenths of an eV. In rev-vdW-DF2 at 200 to 400 °C a dose converts or removes nearly all of the main solid in the one layer within reach, so with a deeper reach it might go on. Near or below the simulated amounts of Ni* and Cl*, DFT's layers rebuild the face or react, so their saturation is unsure, and a real face may go on reacting.", "rev-vdW-DF2": 175.0, "RPBE": 0.0}, {"member": "NiCl2", "note": "With shared crowding, 0 K. At 300 °C rev-vdW-DF2 favours solid NiCl2 after NiCl2, by 0.07 eV an atom. The model keeps such atoms on top, for another dose to remove, so a real film may be less pure, or that solid. For this halide the functionals may err downhill. rev-vdW-DF2's enthalpy of NiCl2(g) → Ni(s) + Cl2(g) at 25 °C is 0.29 eV, 63% under CCSD(T)'s 0.78 (which uses the metal's measured sublimation), and optB88-vdW's is near it. So their growth, above all by the precursor alone, may be false or begin too cold. Any metal from the precursor by itself grows at this compound face's rates, though it would soon cover the face, so such growth may be false. In rev-vdW-DF2 NiCl2's dose is over 10,000 times its vapour pressure at 50 to 275 °C, so it would probably just condense there. The model doesn't let it, so any growth there may be false. In rev-vdW-DF2 at 200 to 400 °C a dose converts or removes nearly all of the main solid in the one layer within reach, so with a deeper reach it might go on. Near or below the simulated amounts of Ni* and Cl*, DFT's layers rebuild the face or react, so their saturation is unsure, and a real face may go on reacting.", "RPBE": 0.0}, {"member": "NiCp(NO)", "note": "Any metal from the precursor by itself grows at this compound face's rates, though it would soon cover the face, so such growth may be false. The precursor's carbon has no sink in the model's main runs, so any that stays shuts the face, and limits the growth by assumption. A lack of deposition by the precursor alone, or a window's upper end, is therefore no sign that it's stable. In the other limit, if its carbon can also become graphite with no barrier, which may be too easy, the precursor alone still stops up to 650 °C in rev-vdW-DF2. Other residues, or fragments that don't reach bare C, can still shut the face, so that is no sign of stability either. Near or below the simulated amounts of N* and O*, DFT's layers rebuild the face or react, so their saturation is unsure, and a real face may go on reacting.", "rev-vdW-DF2": 0.0, "RPBE": 0.0}, {"member": "NiCp2", "note": "With shared crowding, 75 K. At 350 °C rev-vdW-DF2 favours solid SiC after NiCp2, by 0.54 eV an atom. The model keeps such atoms on top, for another dose to remove, so a real film may be less pure, or that solid. Any metal from the precursor by itself grows at this compound face's rates, though it would soon cover the face, so such growth may be false. The precursor's carbon has no sink in the model's main runs, so any that stays shuts the face, and limits the growth by assumption. A lack of deposition by the precursor alone, or a window's upper end, is therefore no sign that it's stable. In the other limit, if its carbon can also become graphite with no barrier, which may be too easy, the precursor alone first goes on depositing at 625 °C in rev-vdW-DF2. In rev-vdW-DF2 at 300 °C a dose converts or removes nearly all of the main solid in the one layer within reach, so with a deeper reach it might go on. Near or below the simulated amounts of Cl*, DFT's layers rebuild the face or react, so their saturation is unsure, and a real face may go on reacting.", "rev-vdW-DF2": 125.0, "RPBE": 0.0}]}]}